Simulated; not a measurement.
{"step": "HF* → F* + H*", "face": "RuAl(110)", "method": "r²SCAN+rVV10 single points in two plane-wave PAW programs, our DFT code and VASP 6.6.1 (at 600 eV, mostly on its GW or hard potentials, with real-space projectors and from a rough start in RPBE), on a saddle and the minima on its two sides, as rev-vdW-DF2 made them from a learned potential's path. They share the slab of 64 atoms, the k-mesh and the smearing. Both values are without spin, so that they can be compared. rev-vdW-DF2 found no moment at the saddle, though r²SCAN may have a lower, magnetic state. The minima needn't be the lowest states of the reactants and products, and a star marks what is adsorbed. This tests the programs, and says nothing of the functional's own error.", "bonded": {"before": "no bond to the slab", "top": "F to 1 Al", "after": "F to 1 Al; H to 1 Al and 2 Ru"}, "top_above_the_minimum_before_it_eV": {"our DFT code": 0.181, "VASP": 0.179, "difference": "0.002 eV, 1.1% of their mean size"}, "top_above_the_minimum_after_it_eV": {"our DFT code": 1.724, "VASP": 1.732, "difference": "0.008 eV, 0.5% of their mean size"}, "run_times": ["r²SCAN+rVV10 single point on a slab in our DFT code, with a search for lower electronic states, 3 runs (66 atoms): 80 to 151 s each on 16 vCPUs (AMD EPYC, Intel Xeon)."]}